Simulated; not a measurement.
{"series": "Au clusters on bare Si(100), with buckled dimers (p(2×2))", "what_changes": "the number of atoms", "about": "These values are gathered from the members' own records, and the series may have further members that aren't given here. A pair of members is compared in the methods that have both. The methods disagree on it if two put it in opposite orders, each by more than any stated margin, and it's otherwise too close to tell if one is within that margin. Signs are counted likewise. A percentage is null where the mean size is within the margin. Agreement between methods doesn't show that they're right.", "quantities": [{"quantity": "binding of the last atom, against a lone adatom, in eV", "methods_and_checks": ["Slab DFT in our DFT code, on the lowest flat and heaped clusters that a search with learned potentials and DFT found. Each semilocal method relaxed those, and any hybrid's or VASP's values are single points. A positive binding is a gain. One that breaks or much stretches a bond of the slab counts as reacted, and is used only where no other was found, or where most clusters react. A cluster is heaped if an atom sits on top of others, or stands over 1.2 Å above one and clearly further from the slab, so an upright one counts. Any other is called flat, and can be tilted, puckered or even three-dimensional. Either may be a saddle. This method missed our own marks against measurements. In r²SCAN+rVV10, dimers' binding on metals had a median error of 47% (0.09 eV; always guessing the measured median gives 34%), too strong in 6 of 14, with the right sign in 10 of 11 changes over 0.1 eV. Lone atoms' binding, nearly all on metals, had a median error of 26% (0.53 eV; always guessing the measured median gives 15%), too strong in 21 of 26, with the right sign in 48 of 62 changes over 0.1 eV. Whether the flat cluster of six is the lower gave the observed wetting in 50 of 59 pairs, and wrongly said 'wets' in 9 and 'does not wet' in 0, while guessing that metals alone are wetted gets 50. No nitride, silica or passivated face was among these. The search can miss a form's lowest cluster, and the slab, its mesh or a sheet's cell can be too small. A search of twice the effort from another seed, on 25 random pairs whose surface mostly stays intact, ended over 0.1 eV lower for 8 of 129 structures and as much higher for 1 (by at most 1.2 eV, or 11% of that one's binding against free atoms). It found 6 forms that the first hadn't, and missed 3. With a denser mesh (and a metal one layer thicker) or a wider sheet, the binding per atom of 12 clusters of four against free atoms moved by at most 0.09 eV (2%). Heaped less flat moved by at most 0.11 eV (10% of its mean size), but for one case whose new search missed the lowest heap, by 2.0 eV."], "members": [{"member": "2 atoms", "note": "Its own record lists doubts.", "r²SCAN+rVV10": 0.13, "PBEsol": 0.12, "rev-vdW-DF2": 0.1, "HSE06+D3(BJ)": 0.13}, {"member": "3 atoms", "note": "Its own record lists doubts.", "r²SCAN+rVV10": -0.09, "PBEsol": -0.08, "rev-vdW-DF2": -0.17}, {"member": "4 atoms", "note": "A reacted structure lies 0.5 eV lower in r²SCAN+rVV10. Its own record lists doubts.", "r²SCAN+rVV10": -0.13, "PBEsol": 0.37, "rev-vdW-DF2": 0.17}, {"member": "5 atoms", "note": "Its own record lists doubts.", "r²SCAN+rVV10": 0.48, "PBEsol": 0.54, "rev-vdW-DF2": 0.49}, {"member": "6 atoms", "note": "A reacted structure lies 0.6 eV lower in r²SCAN+rVV10. Its own record lists doubts.", "r²SCAN+rVV10": 0.33, "PBEsol": 0.23, "rev-vdW-DF2": 0.18}], "agreement": {"margin": 0.05, "all methods": {"on_each_member's_sign": {"agree": 4, "disagree": 1}, "on_each_pair's_order": {"agree": 7, "disagree": 2, "too_close_to_tell": 1}}, "PBEsol against r²SCAN+rVV10": {"on_each_member's_sign": {"agree": 4, "disagree": 1}, "on_each_pair's_order": {"agree": 7, "disagree": 2, "too_close_to_tell": 1}, "mean_difference": 0.092, "mean_absolute_difference_as_percent_of_the_mean_size": 58.6, "mean_absolute_difference_in_changes_between_members_as_percent_of_their_mean_size": 77.4}, "rev-vdW-DF2 against r²SCAN+rVV10": {"on_each_member's_sign": {"agree": 4, "disagree": 1}, "on_each_pair's_order": {"agree": 7, "disagree": 1, "too_close_to_tell": 2}, "mean_difference": 0.01, "mean_absolute_difference_as_percent_of_the_mean_size": 49.1, "mean_absolute_difference_in_changes_between_members_as_percent_of_their_mean_size": 60.4}}}, {"quantity": "energy per atom over the bulk metal, in eV", "methods_and_checks": ["Slab DFT in our DFT code, on the lowest flat and heaped clusters that a search with learned potentials and DFT found. Each semilocal method relaxed those, and any hybrid's or VASP's values are single points. A positive binding is a gain. One that breaks or much stretches a bond of the slab counts as reacted, and is used only where no other was found, or where most clusters react. A cluster is heaped if an atom sits on top of others, or stands over 1.2 Å above one and clearly further from the slab, so an upright one counts. Any other is called flat, and can be tilted, puckered or even three-dimensional. Either may be a saddle. This method missed our own marks against measurements. In r²SCAN+rVV10, dimers' binding on metals had a median error of 47% (0.09 eV; always guessing the measured median gives 34%), too strong in 6 of 14, with the right sign in 10 of 11 changes over 0.1 eV. Lone atoms' binding, nearly all on metals, had a median error of 26% (0.53 eV; always guessing the measured median gives 15%), too strong in 21 of 26, with the right sign in 48 of 62 changes over 0.1 eV. Whether the flat cluster of six is the lower gave the observed wetting in 50 of 59 pairs, and wrongly said 'wets' in 9 and 'does not wet' in 0, while guessing that metals alone are wetted gets 50. No nitride, silica or passivated face was among these. The search can miss a form's lowest cluster, and the slab, its mesh or a sheet's cell can be too small. A search of twice the effort from another seed, on 25 random pairs whose surface mostly stays intact, ended over 0.1 eV lower for 8 of 129 structures and as much higher for 1 (by at most 1.2 eV, or 11% of that one's binding against free atoms). It found 6 forms that the first hadn't, and missed 3. With a denser mesh (and a metal one layer thicker) or a wider sheet, the binding per atom of 12 clusters of four against free atoms moved by at most 0.09 eV (2%). Heaped less flat moved by at most 0.11 eV (10% of its mean size), but for one case whose new search missed the lowest heap, by 2.0 eV."], "members": [{"member": "2 atoms", "note": "Its own record lists doubts.", "r²SCAN+rVV10": 0.01, "PBEsol": 0.08, "rev-vdW-DF2": -0.02}, {"member": "3 atoms", "note": "Its own record lists doubts.", "r²SCAN+rVV10": 0.06, "PBEsol": 0.13, "rev-vdW-DF2": 0.06}, {"member": "4 atoms", "note": "A reacted structure lies 0.5 eV lower in r²SCAN+rVV10. Its own record lists doubts.", "r²SCAN+rVV10": 0.09, "PBEsol": 0.04, "rev-vdW-DF2": 0.01}, {"member": "5 atoms", "note": "Its own record lists doubts.", "r²SCAN+rVV10": -0.01, "PBEsol": -0.05, "rev-vdW-DF2": -0.08}, {"member": "6 atoms", "note": "A reacted structure lies 0.6 eV lower in r²SCAN+rVV10. Its own record lists doubts.", "r²SCAN+rVV10": -0.05, "PBEsol": -0.05, "rev-vdW-DF2": -0.09}], "agreement": {"margin": 0.04, "all methods": {"on_each_member's_sign": {"agree": 2, "disagree": 0, "too_close_to_tell": 3}, "on_each_pair's_order": {"agree": 6, "disagree": 0, "too_close_to_tell": 4}}, "PBEsol against r²SCAN+rVV10": {"on_each_member's_sign": {"agree": 2, "disagree": 0, "too_close_to_tell": 3}, "on_each_pair's_order": {"agree": 6, "disagree": 0, "too_close_to_tell": 4}, "mean_difference": 0.01, "mean_absolute_difference_as_percent_of_the_mean_size": 104.5, "mean_absolute_difference_in_changes_between_members_as_percent_of_their_mean_size": 100.0}, "rev-vdW-DF2 against r²SCAN+rVV10": {"on_each_member's_sign": {"agree": 2, "disagree": 0, "too_close_to_tell": 3}, "on_each_pair's_order": {"agree": 6, "disagree": 0, "too_close_to_tell": 4}, "mean_difference": -0.044, "mean_absolute_difference_as_percent_of_the_mean_size": 100.0, "mean_absolute_difference_in_changes_between_members_as_percent_of_their_mean_size": 57.1}}}, {"quantity": "heaped less flat, for the whole cluster (positive if flat is lower), in eV", "methods_and_checks": ["Slab DFT in our DFT code, on the lowest flat and heaped clusters that a search with learned potentials and DFT found. Each semilocal method relaxed those, and any hybrid's or VASP's values are single points. A positive binding is a gain. One that breaks or much stretches a bond of the slab counts as reacted, and is used only where no other was found, or where most clusters react. A cluster is heaped if an atom sits on top of others, or stands over 1.2 Å above one and clearly further from the slab, so an upright one counts. Any other is called flat, and can be tilted, puckered or even three-dimensional. Either may be a saddle. This method missed our own marks against measurements. In r²SCAN+rVV10, dimers' binding on metals had a median error of 47% (0.09 eV; always guessing the measured median gives 34%), too strong in 6 of 14, with the right sign in 10 of 11 changes over 0.1 eV. Lone atoms' binding, nearly all on metals, had a median error of 26% (0.53 eV; always guessing the measured median gives 15%), too strong in 21 of 26, with the right sign in 48 of 62 changes over 0.1 eV. Whether the flat cluster of six is the lower gave the observed wetting in 50 of 59 pairs, and wrongly said 'wets' in 9 and 'does not wet' in 0, while guessing that metals alone are wetted gets 50. No nitride, silica or passivated face was among these. The search can miss a form's lowest cluster, and the slab, its mesh or a sheet's cell can be too small. A search of twice the effort from another seed, on 25 random pairs whose surface mostly stays intact, ended over 0.1 eV lower for 8 of 129 structures and as much higher for 1 (by at most 1.2 eV, or 11% of that one's binding against free atoms). It found 6 forms that the first hadn't, and missed 3. With a denser mesh (and a metal one layer thicker) or a wider sheet, the binding per atom of 12 clusters of four against free atoms moved by at most 0.09 eV (2%). Heaped less flat moved by at most 0.11 eV (10% of its mean size), but for one case whose new search missed the lowest heap, by 2.0 eV."], "members": [{"member": "3 atoms", "note": "Its own record lists doubts.", "r²SCAN+rVV10": 1.42, "PBEsol": 0.94, "rev-vdW-DF2": 1.05}, {"member": "4 atoms", "note": "A reacted structure lies 0.5 eV lower in r²SCAN+rVV10. Its own record lists doubts.", "r²SCAN+rVV10": 0.8, "PBEsol": 1.02, "rev-vdW-DF2": 0.8, "HSE06+D3(BJ)": 0.71}, {"member": "5 atoms", "note": "Its own record lists doubts.", "r²SCAN+rVV10": 0.73, "PBEsol": 1.21, "rev-vdW-DF2": 0.88}, {"member": "6 atoms", "note": "A reacted structure lies 0.6 eV lower in r²SCAN+rVV10. Its own record lists doubts.", "r²SCAN+rVV10": 0.96, "PBEsol": 1.06, "rev-vdW-DF2": 0.8, "HSE06+D3(BJ)": 0.97}], "agreement": {"margin": 0.05, "all methods": {"on_each_member's_sign": {"agree": 4, "disagree": 0}, "on_each_pair's_order": {"agree": 0, "disagree": 5, "too_close_to_tell": 1}}, "PBEsol against r²SCAN+rVV10": {"on_each_member's_sign": {"agree": 4, "disagree": 0}, "on_each_pair's_order": {"agree": 0, "disagree": 5, "too_close_to_tell": 1}, "mean_difference": 0.08, "mean_absolute_difference_as_percent_of_the_mean_size": 32.7, "mean_absolute_difference_in_changes_between_members_as_percent_of_their_mean_size": 134.5}, "rev-vdW-DF2 against r²SCAN+rVV10": {"on_each_member's_sign": {"agree": 4, "disagree": 0}, "on_each_pair's_order": {"agree": 3, "disagree": 2, "too_close_to_tell": 1}, "mean_difference": -0.095, "mean_absolute_difference_as_percent_of_the_mean_size": 17.4, "mean_absolute_difference_in_changes_between_members_as_percent_of_their_mean_size": 77.1}, "HSE06+D3(BJ) against r²SCAN+rVV10": {"on_each_member's_sign": {"agree": 2, "disagree": 0}, "on_each_pair's_order": {"agree": 1, "disagree": 0}, "mean_difference": -0.04, "mean_absolute_difference_as_percent_of_the_mean_size": 5.7, "mean_absolute_difference_in_changes_between_members_as_percent_of_their_mean_size": 62.5}}}]}